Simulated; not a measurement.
{"property": "local vibrational modes of a defect", "host": "diamond", "formula": "C", "defect": "Mg on a site of C paired with N on a site of C", "symbol": "Mg_C–N_C", "charge": "-1", "space_group_of_the_host": "Fd-3m", "series": ["Local modes of N on a site of C paired with another defect, in diamond", "Local modes of Mg_C–N_C in diamond, by charge", "Local modes of Mg_C–N_C(-1) across hosts"], "method": "Every value is calculated by DFT, and not measured, in the plane-wave PAW program VASP 6.6.1, and is in the meta-GGA r²SCAN unless it's under another method's name. The cell has 96 sites, on the lattice of r²SCAN in our DFT code, with one mean-value k-point, a cutoff of 500 eV and the PAW files C_GW_new, Mg and N_GW_new. Its charge has a uniform background, and its forces no correction for that. Each run began with a rough one in PBEsol, from neutral atoms, whose mismatch in charge can set off a BRMIX warning there. The form and spin that it starts from were the lowest at this charge in HSE06, in a search of many sites, shapes and spins in our DFT code, on an earlier build, in which this charge is stable for some Fermi levels. That leaves out states whose carrier spreads into the host's bands. Such a search misses a lower form in about 4% of cases. r²SCAN relaxed that start, and moved the light atom (N#1) by ±0.02 Å along three axes. The other force constants began as the perfect supercell's in r²SCAN, with guessed springs for new bonds. Those that a local mode needs were then calculated, by further moves along it, until at least 95% of it lay along calculated moves. That analysis is by our own code. To compare methods, the screened hybrid HSE06 and the GGAs PBEsol and RPBE were each set to relax the defect in that cell, and to move one light atom there along its stiffest axis. All keep that one lattice. Each method's own would change its values. There is no dispersion term, spin–orbit coupling, temperature or zero-point expansion of the lattice.", "lab_check": "For modes of heavier atoms, r²SCAN passed a check against 45 measured lines in semiconductors, with none in an oxide. It found no mode for one. Its harmonic values of the rest were 2.0% off on average and 9% at worst, and its changes between defects in one host were 8% off, with the right sign in 269 of the 270 that were over 3%. HSE06 was about 2% off, and PBEsol and RPBE 3 to 4% too low. Over both H and heavier atoms, 45 isotope shifts were 4.6% off. Most of the measured lines were read in abstracts, reviews and tables, and no mode in a gap of the host's bands was among them.", "known_error": "In 95 defects in oxides, nitrides and other crystals with wide gaps, a cell of about twice this size changed local modes by 0.5% on average and 2.6% at most, but for one that relaxed otherwise. A 2×2×2 k-mesh changed those of about 120 defects by 0.2% on average and 3% at most. Harder PAW files at 950 eV changed 115 defects' modes by 0.5% on average and 7% at most. Moving every atom changed three defects' by at most 0.2%. A mode near a band's edge can count as local in one cell and not in another, and one can be missed if it's weakly localised, above all in a gap, or if it lies mostly on a displaced neighbour. Under 1,000 cm⁻¹ HSE06's values, which come from its forces, are now and then rough. ", "definitions": "A local mode here lies outside the perfect crystal's phonon bands (over 1% above their top, or in a gap and 2.5% clear of them), and has at least 30% of its kinetic energy on the light atoms and their neighbours. The defect's other atoms may have modes of their own, which are given apart, and only where they were calculated and lie over 2% above the bands. The point group is that of the atoms within about 3 Å of the defect, to 0.05 Å. Modes that it makes degenerate are given as one, at their mean, since the cell's shape and its k-points can split them, and can lower the point group too. Wavenumbers are harmonic unless they're called anharmonic, and are for each element's commonest isotope. Whether a mode shows in infrared absorption or Raman scattering isn't calculated. A light atom's force constants and own wavenumbers are with every other atom held, along its three principal axes, and aren't lines of a spectrum. Its quartiles are those of the wavenumbers among which its kinetic energy along that axis is shared once all atoms move. Inside the host's bands these are rough, since they rest mostly on the perfect crystal's force constants, and are no sharp lines. A small v is a vacancy.", "notes": ["In its shape's description a list of an atom's neighbours stops at twelve, so more can lie within its range of lengths."], "structure_in_r²SCAN": {"shape": "One N lies on a 4-fold site of C, with 3 C at 1.48 to 1.49 Å and 1 Mg at 1.81 Å. One Mg lies on a 4-fold site of C, with 1 N at 1.81 Å and 11 C at 1.82 to 2.56 Å. Those two atoms are 1.81 Å apart.", "point_group": "C3v", "atoms_Å": {"N#1": "0.000 0.000 0.000", "C#2": "-0.747 0.764 1.024", "C#3": "-0.756 -1.020 -0.763", "C#4": "1.028 0.759 -0.758", "Mg#5": "1.056 -1.033 1.038"}, "largest_force_left_eV/Å": 0.005}, "electrons_in_r²SCAN": {"net_spin_μB": 0, "least_gap_within_one_spin_at_the_k_point_eV": 3.34, "energies_of_other_net_spins_above_it_unrelaxed_eV": {"2 μB": 3.47}}, "top_of_the_host's_phonon_bands_in_r²SCAN": "1349 cm⁻¹, from the force constants of a perfect cell of 216 sites.", "local_modes": "In r²SCAN none was found about N#1, whose motion is shared among the host's own modes, or only weakly localised.", "light_atoms_in_r²SCAN": [{"atom": "N#1", "neighbours_Å": {"C#2": 1.479, "C#3": 1.481, "C#4": 1.486, "Mg#5": 1.806}, "principal_axes": [{"axis": "-0.69 0.52 -0.50", "force_constant_eV/Å²": 46.8, "own_wavenumber_cm⁻¹": 953, "quartiles_cm⁻¹": [790, 1030, 1090]}, {"axis": "-0.15 0.57 0.81", "force_constant_eV/Å²": 43.4, "own_wavenumber_cm⁻¹": 918, "quartiles_cm⁻¹": [620, 900, 1120]}, {"axis": "0.71 0.63 -0.32", "force_constant_eV/Å²": 42.5, "own_wavenumber_cm⁻¹": 909, "quartiles_cm⁻¹": [680, 870, 1110]}]}], "own_wavenumber_of_N#1_along_its_stiffest_axis": {"by_method_cm⁻¹": {"r²SCAN": 953, "HSE06": 950, "PBEsol": 922, "RPBE": 930}, "methods'_range_as_%_of_their_mean": 3.2}, "bonds_by_method_Å": {"mean from N#1 to C#2, C#3 and C#4": {"r²SCAN": 1.482, "HSE06": 1.479, "PBEsol": 1.48, "RPBE": 1.482}}, "host_crystal": {"primitive_cell_Å": ["0.0000 1.7799 -1.7799", "-1.7799 -1.7799 0.0000", "0.0000 1.7799 1.7799"], "supercell_matrices": {"96 sites": [[2, 4, 4], [0, 4, 1], [-2, 0, 3]]}}, "run_times": ["r²SCAN relaxation, force constants and local modes, in VASP, in the small cell (96 atoms): 1,161 s on 16 vCPUs (AMD EPYC).", "HSE06 relaxation and displacements, in VASP, in the small cell (96 atoms): 1,112 s on 16 vCPUs (AMD EPYC).", "PBEsol relaxation and displacements, in VASP, in the small cell (96 atoms): 263 s on 16 vCPUs (AMD EPYC).", "RPBE relaxation and displacements, in VASP, in the small cell (96 atoms): 268 s on 16 vCPUs (AMD EPYC).", "r²SCAN single point at another spin, in VASP, in the small cell (96 atoms): 198 s on 16 vCPUs (Intel Xeon)."]}